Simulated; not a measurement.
{"formula": "LiGaP2Se6", "space_group": "P-31c", "property": "orbital make-up of the electronic states", "method": {"name": "r²SCAN+rVV10, with Löwdin's projections of the states", "program": "our DFT code", "known_error": "In our tests on 61 crystals, our DFT code and VASP agreed within 0.05 eV on a centre and 1 point on a share nine times in ten, but another choice of orbitals often changes a share by 10 to 60% of itself, and typically moves a centre by 0.1 eV, or by 0.3 for an early metal's d and 0.7 for a metal's p."}, "notes": ["Our DFT code projects the states on free atoms' orbitals, made orthogonal by Löwdin's method, and our own script averages over energy, so counts and shares are approximate.", "A shell's centre is the mean energy of the middle 80% of its filled states, over all its element's atoms, and its marks are the means around their 10% and 90% points. Its count includes its share of the bonds, so a formally empty shell has one too.", "Energies are from the valence-band top, and states are counted down to −17 eV. A shell may have gaps between its marks, so its centre is a mean and needn't be a level. Weight in a distant band can pull a mark far out, and the centre too.", "The shares of the highest filled and the lowest empty state are means over any states that are degenerate with them. Those within 0.3 eV can differ, since a flatter band nearby can outweigh that state.", "The rest of the states lies in shells that aren't named, such as most elements' outer s, or in no orbital, as between the atoms. Most metals' empty p shells aren't projected on, so their neighbours' counts and shares take in part of that weight.", "These states are calculated without spin–orbit coupling, which would split Se 4p.", "The remaining notes are on the crystal's structure and ground state.", "The gap in r²SCAN+rVV10 is typically 20 to 30% too narrow, by our tests."], "structure": {"cell": {"a": 6.303, "c": 13.377}, "sites": [["Li", "2c", "1/3", "2/3", 0.25], ["Ga", "2a", 0, 0, 0.25], ["P", "4f", "1/3", "2/3", 0.6672], ["Se", "12i", 0.0068, 0.3221, 0.6239]], "relaxed_in": "r²SCAN+rVV10", "starting_structure": "a guess, made by putting other elements into another crystal's structure, and relaxing or resizing it with learned potentials"}, "values": {"filled_shells": {"Ga 4s": {"electrons_per_atom": 1.1, "centre_eV": -6.64, "lower_mark_eV": -12.6, "upper_mark_eV": -3.7}, "Ga 4p": {"electrons_per_atom": 1.8, "centre_eV": null, "lower_mark_eV": null, "upper_mark_eV": -1.8}, "P 3p": {"electrons_per_atom": 3.0, "centre_eV": null, "lower_mark_eV": null, "upper_mark_eV": -2.5}, "Se 4p": {"electrons_per_atom": 4.4, "centre_eV": -2.32, "lower_mark_eV": -6.0, "upper_mark_eV": -0.5}}, "shares_within_0.3_eV_of_the_valence_band_top_percent": {"Se 4p": 96, "P 3p": 1, "the rest": 3}, "shares_within_0.3_eV_of_the_conduction_band_bottom_percent": {"Se 4p": 44, "Ga 4s": 33, "P 3p": 3, "the rest": 20}, "shares_of_the_highest_filled_state_percent": {"Se 4p": 98, "the rest": 2}, "shares_of_the_lowest_empty_state_percent": {"Se 4p": 41, "Ga 4s": 32, "P 3p": 2, "the rest": 25}}, "ground_state": {"method": "r²SCAN+rVV10", "program": "our DFT code", "energy_above_hull_meV_per_atom": 0, "magnetic_order": "none"}, "notes_on_the_results": {"notes": ["Part of Ga 4p lies far down, among the s bands, which pull its lower mark down to −13.8 eV, and can pull its centre too, which comes out at −5.76 eV, so neither is given as a value.", "Part of P 3p lies far down, among the s bands, which pull its lower mark down to −13.1 eV, and can pull its centre too, which comes out at −6.35 eV, so neither is given as a value."]}, "run_times": {"this_property": ["Our DFT code, r²SCAN+rVV10 single point with density of states (20 atoms, 75 k-points, 500-point k-mesh for the density of states): 40 s on 16 vCPUs (Intel Xeon)."]}}